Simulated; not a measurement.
{"series": "Adsorption of chlorinating gases on fluorinated monoclinic HfO₂(001), with 7.6 bridging F per nm²", "what_changes": "the gas", "about": "These values are gathered from the members' own records, and the series may have further members that aren't given here. A pair of members is compared in the methods that have both. The methods disagree on it if two put it in opposite orders, each by more than any stated margin, and it's otherwise too close to tell if one is within that margin. Signs are counted likewise. A percentage is null where the mean size is within the margin. Agreement between methods doesn't show that they're right.", "quantities": [{"quantity": "adsorption energy, in eV", "methods_and_checks": ["Plane-wave PAW DFT, with one adsorbate in a periodic slab's cell. A learned potential proposed the poses, r²SCAN+rVV10 relaxed the best, and the other functionals took its lowest structure, which they relaxed again on metals and left as it was elsewhere, so another form may be lower in them. Each value is for the lowest structure found in which the adsorbate stays whole, counted from the clean slab and the free adsorbate, and is negative for binding. A member that reacted in every start, or in effect in its lowest structure, is missing. Reactions weren't searched for and no barrier was calculated, so a member with no remark on a lower product may be only metastable too. Members can also differ in their cell, as each one's coverage shows, and unlike surfaces in their slab's thickness and in how fully they're ended."], "members": [{"member": "Cl2", "note": "0.9 per nm²; Cl bonded to the surface's Hf at 2.74 Å; counted from a metastable form of the clean slab; its class is unchecked against measurements", "r²SCAN+rVV10": -0.63, "rev-vdW-DF2": -0.53, "RPBE-D3": -0.39, "HSE06-D3": -0.57, "ωB97M-V": -0.51}, {"member": "BCl3", "note": "0.9 per nm²; Cl bonded to the surface's Hf at 2.55 Å, with 1 B–Cl bond much stretched; counted from a metastable form of the clean slab; its class is unchecked against measurements; its own record has a doubt", "r²SCAN+rVV10": -1.46, "rev-vdW-DF2": -1.17, "RPBE-D3": -0.91, "HSE06-D3": -1.55, "ωB97M-V": -1.57}], "agreement": {"margin": 0.05, "all methods": {"on_each_member's_sign": {"agree": 2, "disagree": 0}, "on_each_pair's_order": {"agree": 1, "disagree": 0}}, "rev-vdW-DF2 against r²SCAN+rVV10": {"on_each_member's_sign": {"agree": 2, "disagree": 0}, "on_each_pair's_order": {"agree": 1, "disagree": 0}, "mean_difference": 0.195, "mean_absolute_difference_as_percent_of_the_mean_size": 18.7, "mean_absolute_difference_in_changes_between_members_as_percent_of_their_mean_size": 22.9}, "RPBE-D3 against r²SCAN+rVV10": {"on_each_member's_sign": {"agree": 2, "disagree": 0}, "on_each_pair's_order": {"agree": 1, "disagree": 0}, "mean_difference": 0.395, "mean_absolute_difference_as_percent_of_the_mean_size": 37.8, "mean_absolute_difference_in_changes_between_members_as_percent_of_their_mean_size": 37.3}, "HSE06-D3 against r²SCAN+rVV10": {"on_each_member's_sign": {"agree": 2, "disagree": 0}, "on_each_pair's_order": {"agree": 1, "disagree": 0}, "mean_difference": -0.015, "mean_absolute_difference_as_percent_of_the_mean_size": 7.2, "mean_absolute_difference_in_changes_between_members_as_percent_of_their_mean_size": 18.1}, "ωB97M-V against r²SCAN+rVV10": {"on_each_member's_sign": {"agree": 2, "disagree": 0}, "on_each_pair's_order": {"agree": 1, "disagree": 0}, "mean_difference": 0.005, "mean_absolute_difference_as_percent_of_the_mean_size": 11.0, "mean_absolute_difference_in_changes_between_members_as_percent_of_their_mean_size": 27.7}}}]}